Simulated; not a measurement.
{"material": "C2/m TaAs₂(100) on Fm-3m Na₂S(111)", "family": "metals on semiconductors and insulators", "design": {"substrate": "Na2S", "film": "TaAs2", "fit": 1}, "method": "One abrupt interface between two stoichiometric slabs in vacuum, at 0 K, with the film strained to the substrate. Indices are on the axes of each space group's standard setting. Each crystal was relaxed beforehand in r²SCAN+rVV10 in VASP. The learned potential PET-MAD ranked its faces and endings, and with D3 chose the arrangement, and but for magnetic metals and some other magnets set the film's thinning and inner displacements and each slab's far face, which DFT holds as they are. r²SCAN+rVV10 in our DFT code (PAW, 480 eV, dipole correction) relaxed up to 6 Å on each side of the interface, and the same atoms of each slab alone, for up to three pairs of endings. The values are those of the pair with the highest work of separation less the cost of its two cuts, which is the potential's less what the bare slabs gain in DFT. Band edges are those of the unstrained bulk crystals in HSE06, plus any spin–orbit shift from r²SCAN in VASP, lined up by the atoms' potentials in each slab's middle, and followed to the interface along any field there.", "check_against_measurements": {"summary": "The barriers were compared with published measurements on 249 pairs, whatever face was measured and with a pair's two barriers related by its measured gap, and were 0.45 eV off for electrons and 0.53 for holes (root mean square), with the largest misses on wide gaps. Their differences between two substrates under one metal beat predicting none, though for electrons only narrowly without the gaps of over 5 eV, but those between two metals on one substrate didn't: they were 0.44 eV off against 0.38, though 70% of those measured at 0.2 eV or more had the right sign. The works were compared with those of 62 pairs, mostly from liquid drops on ceramics or glass and then raised by 28% (the median by which the solid metals' calculated surface energies exceed their liquids' measured surface tensions), and were 0.76 J/m² too high on average, most of all on nitrides, SiC and diamond, and their differences were worse than predicting none (1.04 against 0.54 J/m²). The dipole is unchecked. Where two metals' barriers were calculated to differ by 0.65 eV or more, the measured difference was typically a third of that, so a ranking of metals is the calculation's, and may not hold in real contacts. The 25 electron barriers that were calculated at 0.6 eV or less, with 1.5 eV or more for holes, were 0.5 eV too low on average. About a fifth of the library was added after this comparison: most of its magnets, ordered alloys and semimetals, every crystal of over 24 atoms, and those with Pr, Nd or a noble gas. Eleven electron barriers with those metals, seven of them Cr's, were then 0.77 eV off, or 0.43 without Cr on BN, which was 2.2 eV too low. Three more were stopped unfinished.", "properties": {"electron barrier": {"bar": "missed, with an error in a change of substrate of 0.63 eV, against a bar of 0.40 and 1.31 for predicting no change", "least_change_taken_as_resolved": "0.65 eV"}, "hole barrier": {"bar": "missed, with an error in a change of substrate of 0.80 eV, against a bar of 0.40 and 1.71 for predicting no change", "least_change_taken_as_resolved": "0.8 eV"}}, "failed": {"a barrier's change between two metals on one substrate": "an error of 0.44 eV, against a bar of 0.40 and 0.38 for predicting no change", "work of separation": "an error in a change of 1.04 J/m², against a bar of 0.45 and 0.54 for predicting no change"}}, "known_limit": "Against measurements of liquid metals on crystals with a gap, this method's works of separation did worse than predicting no change. They are those of ideal, clean faces, and can be many times the measured ones, above all on diamond, SiC and nitrides. Our DFT code often warns that a k-mesh, which is shifted off Γ, lacks the crystal's symmetry. For 107 bulk crystals with that warning, the HSE06 gaps were within 0.1 eV of VASP's. Its effect on the slabs is untested.", "warnings": ["Nothing tests how far the two crystals would react in time, or whether this interface could be grown. Other faces, endings or oxygen contents can give very different values."], "caution": "Some of these results are doubtful; see the notes after them.", "substrate": {"formula": "Na2S", "space_group": "Fm-3m", "lattice_lengths_A": [6.476, 6.476, 6.476], "face": "(111)", "cells_in_the_ending": 1, "outer_planes_before_relaxing": "Na, S at 0.9 Å, Na at 1.9 Å", "on_the_relaxed_bare_face": "each element's outermost atom lies at a depth of 0.0 Å for Na and 0.8 Å for S", "hse06_gap_eV": 3.59, "r2scan_rvv10_gap_without_spin_orbit_coupling_eV": 3.07, "spin_orbit_coupling_included": false, "bare_ionisation_energy_eV": 4.67, "bare_electron_affinity_eV": 1.08}, "film": {"formula": "TaAs2", "space_group": "C2/m", "lattice_lengths_A": [9.348, 3.406, 7.78], "face": "(100)", "cells_in_the_ending": 1, "outer_planes_before_relaxing": "As, TaAs at 0.4 Å, TaAs at 2.1 Å, As at 2.5 Å", "on_the_relaxed_bare_face": "each element's outermost atom lies at a depth of 0.0 Å for As and 0.6 Å for Ta", "note": "The lattice lengths are the unstrained crystal's, and the bare levels the strained film's.", "bare_work_function_eV": 4.95}, "fit": "4 cells of TaAs₂(100) on 6 of Na₂S(111), with [001] along [1-21], in 109.0 Å² and 162 atoms; the film is strained by +1.9% and +0.8% in the plane and −0.7% along its normal", "values": {"electron_barrier_eV": 1.09, "hole_barrier_eV": 2.49, "work_of_separation_J_per_m2": 0.64, "shortest_distance_across_A": 2.62, "interface_dipole_eV": 2.77}, "standard_errors": {}, "definitions": {"electron_barrier_eV": "The substrate's conduction edge less the Fermi level.", "hole_barrier_eV": "The Fermi level less the substrate's valence edge.", "work_of_separation_J_per_m2": "The energy to part the interface into two relaxed slabs, with the film still strained.", "shortest_distance_across_A": "The shortest distance between an atom of the substrate and one of the film.", "interface_dipole_eV": "How far joining raises the film's levels against the substrate's, from where a common vacuum level puts them."}, "search": ["the learned potential PET-MAD, with D3's dispersion, relaxed 32 placings, and has a work of separation of 0.89 J/m² for this one", "Na₂S ends, before relaxing and in one cell of its face, in Na, S at 0.9 Å, Na at 1.9 Å", "TaAs₂ ends, before relaxing and in one cell of its face, in As, TaAs at 0.4 Å, TaAs at 2.1 Å, As at 2.5 Å"], "other_endings": [], "bonding": "shortest distance across 2.62 Å (Ta–S, the film's atom first); contacts within 1.17 times their covalent radii and 0.7 Å of both atoms' shortest: Ta–S 3.7 per nm² at 2.62–2.63 Å, As–Na 15.6 per nm² at 2.73–3.15 Å", "structure": {"cell_A": [[0.0, 7.931, 0.0], [-13.737, 0.0, 0.0], [0.0, 0.0, 43.2]], "symbols": "Na S Na Na S Na Na S Na Na S Na Na S Na Na S Na Na S Na Na S Na Na S Na Na S Na Na S Na Na S Na Na S Na Na S Na Na S Na Na S Na Na S Na Na S Na Na S Na Na S Na Na S Na Na S Na Na S Na Na S Na Na S Na Na S Na Na S Na Na S Na Na S Na Na S Na As As Ta Ta As As As As Ta Ta As As As As Ta Ta As As As As Ta Ta As As As As Ta Ta As As As As Ta Ta As As As As Ta Ta As As As As Ta Ta As As As As Ta Ta As As As As Ta Ta As As As As Ta Ta As As As As Ta Ta As As", "substrate_atoms": 90, "positions_from_the_learned_potential_A": [[-6.86, 1.32, 6.85], [-9.15, 2.65, 7.71], [-11.44, 3.97, 8.68], [-9.16, 2.64, 10.54], [-11.45, 3.97, 11.47], [-6.87, 1.32, 12.4], [-11.45, 3.97, 14.27], [-6.87, 1.32, 15.21], [-9.16, 2.64, 16.14], [-6.87, 1.32, 18.01], [-9.16, 2.62, 18.94], [-11.48, 4.08, 19.89], [-9.17, 2.81, 21.58], [-9.16, 0.31, 24.42], [-6.24, 1.78, 24.07], [-9.15, 5.29, 6.85], [-11.44, 6.61, 7.71], [-13.73, 0.01, 8.68], [-11.45, 6.61, 10.54], [0.0, 0.0, 11.47], [-9.16, 5.29, 12.4], [0.0, 0.0, 14.27], [-9.16, 5.29, 15.21], [-11.45, 6.61, 16.14], [-9.16, 5.29, 18.01], [-11.44, 6.64, 18.93], [-13.65, 7.85, 19.91], [-11.27, 6.44, 23.34], [-11.47, 3.87, 22.59], [-9.16, 3.58, 24.25], [-2.28, 1.32, 6.85], [-4.57, 2.65, 7.71], [-6.86, 3.97, 8.68], [-4.59, 2.64, 10.54], [-6.87, 3.97, 11.47], [-2.29, 1.32, 12.4], [-6.87, 3.97, 14.27], [-2.29, 1.32, 15.21], [-4.58, 2.64, 16.14], [-2.29, 1.32, 18.01], [-4.59, 2.6, 18.95], [-6.84, 4.08, 19.89], [-4.55, 2.69, 21.66], [-4.4, 7.85, 23.57], [-2.3, 1.73, 23.96], [-4.57, 5.29, 6.85], [-6.86, 6.61, 7.71], [-9.15, 0.01, 8.68], [-6.87, 6.61, 10.54], [-9.16, 7.93, 11.47], [-4.58, 5.29, 12.4], [-9.16, 7.93, 14.27], [-4.58, 5.29, 15.21], [-6.87, 6.61, 16.14], [-4.58, 5.29, 18.01], [-6.87, 6.64, 18.93], [-9.16, 7.87, 19.71], [-7.06, 6.44, 23.32], [-6.85, 3.86, 22.6], [-4.33, 4.85, 23.94], [-11.44, 1.32, 6.85], [-13.73, 2.65, 7.71], [-2.28, 3.97, 8.68], [-0.01, 2.64, 10.54], [-2.29, 3.97, 11.47], [-11.45, 1.32, 12.4], [-2.29, 3.97, 14.27], [-11.45, 1.32, 15.21], [-0.0, 2.64, 16.14], [-11.45, 1.32, 18.01], [-13.73, 2.6, 18.95], [-2.29, 4.0, 19.78], [-0.05, 2.69, 21.66], [-0.19, 7.86, 23.57], [-12.08, 1.79, 24.06], [-13.73, 5.29, 6.85], [-2.28, 6.61, 7.71], [-4.57, 0.01, 8.68], [-2.3, 6.61, 10.54], [-4.58, 7.93, 11.47], [0.0, 5.29, 12.4], [-4.58, 7.93, 14.27], [-0.0, 5.29, 15.21], [-2.29, 6.61, 16.14], [-0.0, 5.29, 18.01], [-2.29, 6.67, 19.09], [-4.66, 7.86, 19.91], [-2.29, 6.63, 22.11], [-2.29, 3.93, 22.44], [-0.24, 4.84, 23.94], [-0.58, 0.93, 36.35], [-12.6, 4.33, 36.07], [-12.6, 7.02, 35.79], [-10.88, 3.03, 34.48], [-0.58, 5.72, 34.29], [-12.6, 0.94, 33.9], [-12.6, 3.5, 32.42], [-0.58, 6.64, 31.99], [-0.58, 1.41, 31.88], [-12.61, 5.4, 30.42], [-12.6, 0.16, 30.27], [-0.6, 3.3, 29.87], [-0.57, 5.88, 28.3], [-12.61, 1.05, 27.93], [-12.6, 3.77, 27.88], [-10.74, 7.76, 26.47], [-0.53, 2.62, 26.15], [-12.46, 5.87, 26.09], [-4.01, 0.93, 36.35], [-2.29, 4.33, 36.07], [-2.29, 7.02, 35.79], [-0.58, 3.03, 34.48], [-4.01, 5.72, 34.29], [-2.29, 0.94, 33.9], [-2.29, 3.5, 32.42], [-4.01, 6.64, 31.99], [-4.01, 1.41, 31.88], [-2.29, 5.41, 30.38], [-2.29, 0.18, 30.23], [-3.98, 3.3, 29.87], [-4.01, 5.87, 28.3], [-2.29, 1.03, 27.82], [-2.29, 3.77, 27.78], [-0.49, 7.76, 26.21], [-4.05, 2.62, 26.16], [-2.29, 5.9, 25.99], [-7.44, 0.93, 36.35], [-5.73, 4.33, 36.07], [-5.73, 7.02, 35.79], [-4.01, 3.03, 34.48], [-7.45, 5.72, 34.29], [-5.73, 0.94, 33.9], [-5.73, 3.5, 32.42], [-7.45, 6.64, 31.99], [-7.45, 1.41, 31.88], [-5.71, 5.4, 30.42], [-5.72, 0.16, 30.27], [-7.42, 3.3, 29.95], [-7.47, 5.86, 28.41], [-5.71, 1.05, 27.93], [-5.72, 3.77, 27.88], [-4.09, 7.75, 26.21], [-7.45, 2.55, 26.39], [-5.86, 5.86, 26.09], [-10.88, 0.93, 36.35], [-9.16, 4.33, 36.07], [-9.16, 7.02, 35.79], [-7.45, 3.03, 34.48], [-10.88, 5.72, 34.29], [-9.16, 0.94, 33.9], [-9.16, 3.5, 32.42], [-10.88, 6.64, 31.99], [-10.88, 1.41, 31.88], [-9.16, 5.38, 30.46], [-9.16, 0.13, 30.35], [-10.9, 3.3, 29.94], [-10.86, 5.86, 28.41], [-9.16, 1.05, 28.1], [-9.16, 3.74, 27.96], [-7.58, 7.76, 26.47], [-10.87, 2.55, 26.39], [-9.16, 5.71, 26.15]], "relaxed_positions_A": [[-6.86, 1.32, 6.85], [-9.15, 2.65, 7.71], [-11.44, 3.97, 8.68], [-9.16, 2.64, 10.54], [-11.45, 3.97, 11.47], [-6.87, 1.32, 12.4], [-11.45, 3.97, 14.27], [-6.87, 1.32, 15.21], [-9.16, 2.64, 16.14], [-6.87, 1.32, 18.01], [-9.16, 2.62, 18.93], [-11.48, 4.09, 19.89], [-9.16, 2.83, 21.58], [-9.16, 0.37, 24.51], [-6.22, 1.81, 24.07], [-9.15, 5.29, 6.85], [-11.44, 6.61, 7.71], [-13.73, 0.01, 8.68], [-11.45, 6.61, 10.54], [0.0, 0.0, 11.47], [-9.16, 5.29, 12.4], [0.0, 0.0, 14.27], [-9.16, 5.29, 15.21], [-11.45, 6.61, 16.14], [-9.16, 5.29, 18.01], [-11.44, 6.64, 18.91], [-13.65, 7.85, 19.91], [-11.22, 6.42, 23.4], [-11.47, 3.87, 22.57], [-9.16, 3.52, 24.27], [-2.28, 1.32, 6.85], [-4.57, 2.65, 7.71], [-6.86, 3.97, 8.68], [-4.59, 2.64, 10.54], [-6.87, 3.97, 11.47], [-2.29, 1.32, 12.4], [-6.87, 3.97, 14.27], [-2.29, 1.32, 15.21], [-4.58, 2.64, 16.14], [-2.29, 1.32, 18.01], [-4.59, 2.61, 18.93], [-6.84, 4.09, 19.89], [-4.53, 2.7, 21.65], [-4.37, 7.88, 23.65], [-2.29, 1.79, 24.0], [-4.57, 5.29, 6.85], [-6.86, 6.61, 7.71], [-9.15, 0.01, 8.68], [-6.87, 6.61, 10.54], [-9.16, 7.93, 11.47], [-4.58, 5.29, 12.4], [-9.16, 7.93, 14.27], [-4.58, 5.29, 15.21], [-6.87, 6.61, 16.14], [-4.58, 5.29, 18.01], [-6.88, 6.64, 18.91], [-9.16, 7.86, 19.73], [-7.1, 6.42, 23.4], [-6.85, 3.87, 22.57], [-4.34, 4.85, 23.94], [-11.44, 1.32, 6.85], [-13.73, 2.65, 7.71], [-2.28, 3.97, 8.68], [-0.01, 2.64, 10.54], [-2.29, 3.97, 11.47], [-11.45, 1.32, 12.4], [-2.29, 3.97, 14.27], [-11.45, 1.32, 15.21], [0.0, 2.64, 16.14], [-11.45, 1.32, 18.01], [-13.73, 2.61, 18.93], [-2.29, 4.01, 19.77], [-0.05, 2.7, 21.65], [-0.22, 7.88, 23.65], [-12.1, 1.81, 24.07], [-13.73, 5.29, 6.85], [-2.28, 6.61, 7.71], [-4.57, 0.01, 8.68], [-2.3, 6.61, 10.54], [-4.58, 7.93, 11.47], [0.0, 5.29, 12.4], [-4.58, 7.93, 14.27], [0.0, 5.29, 15.21], [-2.29, 6.61, 16.14], [0.0, 5.29, 18.01], [-2.29, 6.67, 19.06], [-4.66, 7.85, 19.91], [-2.29, 6.67, 22.14], [-2.29, 3.96, 22.42], [-0.25, 4.85, 23.94], [-0.57, 0.91, 36.42], [-12.59, 4.3, 36.15], [-12.59, 7.0, 35.87], [-10.88, 3.0, 34.56], [-0.57, 5.69, 34.37], [-12.59, 0.92, 33.98], [-12.59, 3.47, 32.49], [-0.57, 6.62, 32.07], [-0.58, 1.39, 31.96], [-12.61, 5.37, 30.48], [-12.6, 0.15, 30.32], [-0.6, 3.29, 29.96], [-0.57, 5.85, 28.37], [-12.62, 1.07, 27.95], [-12.61, 3.76, 27.96], [-10.77, 7.73, 26.52], [-0.54, 2.67, 26.17], [-12.45, 5.81, 26.13], [-4.01, 0.91, 36.42], [-2.29, 4.3, 36.15], [-2.29, 7.0, 35.87], [-0.58, 3.0, 34.56], [-4.01, 5.69, 34.37], [-2.29, 0.92, 33.98], [-2.29, 3.47, 32.49], [-4.01, 6.62, 32.07], [-4.01, 1.39, 31.96], [-2.29, 5.39, 30.45], [-2.29, 0.17, 30.27], [-3.99, 3.29, 29.96], [-4.01, 5.84, 28.37], [-2.29, 1.06, 27.82], [-2.29, 3.76, 27.87], [-0.49, 7.7, 26.25], [-4.05, 2.67, 26.17], [-2.29, 5.82, 26.04], [-7.44, 0.91, 36.42], [-5.72, 4.3, 36.15], [-5.72, 7.0, 35.87], [-4.01, 3.0, 34.56], [-7.44, 5.69, 34.37], [-5.73, 0.92, 33.98], [-5.73, 3.47, 32.49], [-7.44, 6.62, 32.07], [-7.44, 1.39, 31.96], [-5.71, 5.37, 30.48], [-5.72, 0.15, 30.32], [-7.43, 3.28, 30.0], [-7.48, 5.82, 28.45], [-5.7, 1.07, 27.95], [-5.71, 3.76, 27.96], [-4.09, 7.69, 26.25], [-7.42, 2.54, 26.4], [-5.87, 5.81, 26.13], [-10.88, 0.91, 36.42], [-9.16, 4.3, 36.15], [-9.16, 7.0, 35.87], [-7.44, 3.0, 34.56], [-10.88, 5.69, 34.37], [-9.16, 0.92, 33.98], [-9.16, 3.47, 32.49], [-10.88, 6.62, 32.07], [-10.88, 1.39, 31.96], [-9.16, 5.35, 30.51], [-9.16, 0.11, 30.39], [-10.89, 3.28, 30.0], [-10.84, 5.82, 28.45], [-9.16, 1.02, 28.14], [-9.16, 3.71, 27.99], [-7.56, 7.73, 26.52], [-10.9, 2.54, 26.4], [-9.16, 5.67, 26.12]], "largest_force_eV_per_A": 0.046}, "notes_on_the_results": {"warnings": ["TaAs₂ has few states at its Fermi level, which its faces, strain or doping can therefore move, and it's calculated without spin–orbit coupling.", "The joined cell has rearranged, moving an atom of Na in Na₂S by 1.9 Å, and another search could end elsewhere."]}, "run_times": ["structure search with the learned potential PET-MAD and D3 (162 atoms): 262 s on 16 vCPUs (Intel Xeon).", "r²SCAN+rVV10 potentials and edges of a bulk crystal in our DFT code (3 atoms): 4 s on 16 vCPUs (AMD EPYC).", "HSE06 band edges of a bulk crystal in our DFT code (3 atoms): 6 s on 16 vCPUs (AMD EPYC).", "r²SCAN+rVV10 relaxation of a slab in our DFT code, 3 runs (72 to 162 atoms): 29 to 324 s each on 16 vCPUs (AMD EPYC, Intel Xeon).", "r²SCAN+rVV10 single point of a slab in our DFT code (162 atoms): 380 s on 60 vCPUs (Intel Xeon).", "r²SCAN+rVV10 single point of a slab in our DFT code, 2 runs (72 to 90 atoms): 130 to 131 s each on 16 vCPUs (AMD EPYC)."]}